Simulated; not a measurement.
{"series": "Ideal strengths of cubic perovskite BaZrO3", "what_changes": "the load", "about": "These values are gathered from the members' own records, and the series may have further members that aren't given here. A pair of members is compared in the methods that have both. The methods disagree on it if two put it in opposite orders, each by more than any stated margin, and it's otherwise too close to tell if one is within that margin. Signs are counted likewise. A percentage is null where the mean size is within the margin. Agreement between methods doesn't show that they're right.", "quantities": [{"quantity": "the peak stress, in GPa", "methods_and_checks": [{"for": ["tension along [1 0 0]", "tension along [1 1 0]", "tension along [1 1 1]"], "about": "The ideal strength is the first peak of the true stress against the engineering strain, along a path that keeps the cell's periodicity and the symmetry that the load leaves. It is an upper bound for a crystal with no defects, and real ones usually fail far below it. Each functional followed its own path in VASP 6.6.1 (a patched build), but any value of HSE06's is an estimate from a single point. On the cases calculated so far, the main method missed its check against published measurements, most of them taken from abstracts or at second hand: the limit in tension should be at least the strength of the best whiskers, nanowires and sheets, and was 2.4 times that at the median of 31 axes. But it was over 10% below in 5, mostly fcc metals along [1 1 0], whose measurements are themselves doubtful. Over all, the order was right in 84% of the pairs whose measurements differ by over 30%."}, {"for": ["shear on (0 0 1) along [1 0 0]", "shear on (0 0 1) along [1 1 0]", "shear on (1 1 0) along [1 -1 0]"], "about": "The ideal strength is the first peak of the true stress against the engineering strain, along a path that keeps the cell's periodicity and the symmetry that the load leaves. It is an upper bound for a crystal with no defects, and real ones usually fail far below it. Each functional followed its own path in VASP 6.6.1 (a patched build), but any value of HSE06's is an estimate from a single point. On the cases calculated so far, the main method missed its check against published measurements, most of them taken from abstracts or at second hand: a crystal's lowest limit in shear differed from the stress at an indenter's first pop-in by 38% (1.9 GPa) at the median of 22 crystals, and was the higher in 12, and the order was right in 83% of the pairs whose measurements differ by over 30%."}], "members": [{"member": "tension along [1 0 0]", "note": "In r²SCAN the path becomes unstable at about 3.0% strain and 7.25 GPa, which is 33% of its highest stress, by a soft phonon at Γ. Beyond that the crystal would leave this path. It may fail there, or turn into a less symmetric form that carries more, which wasn't followed.", "r2SCAN": 21.9, "PBEsol": 21.9, "RPBE": 17.0, "HSE06": 21.2}, {"member": "tension along [1 1 0]", "note": "In r²SCAN the path becomes unstable at about 5.4% strain and 12.2 GPa, which is 24% of its highest stress, by a soft phonon at Γ. Beyond that the crystal would leave this path. It may fail there, or turn into a less symmetric form that carries more, which wasn't followed.", "r2SCAN": 50.9, "PBEsol": 49.0, "RPBE": 42.0, "HSE06": 53.0}, {"member": "tension along [1 1 1]", "note": "In r²SCAN the path becomes unstable at about 6.9% strain and 14.3 GPa, which is 26% of its highest stress, by a soft phonon at Γ. Beyond that the crystal would leave this path. It may fail there, or turn into a less symmetric form that carries more, which wasn't followed.", "r2SCAN": 55.7, "PBEsol": 53.3, "RPBE": 47.1, "HSE06": 59.6}, {"member": "shear on (0 0 1) along [1 0 0]", "note": "In r²SCAN the path becomes unstable at about 13.9% strain and 13.1 GPa, which is 46% of its highest stress, by a soft phonon at Γ. Beyond that the crystal would leave this path. It may fail there, or turn into a less symmetric form that carries more, which wasn't followed.", "r2SCAN": 28.2, "PBEsol": 27.7, "RPBE": 23.8, "HSE06": 28.1}, {"member": "shear on (0 0 1) along [1 1 0]", "note": "In r²SCAN the path becomes unstable at about 13.8% strain and 12.8 GPa, which is 44% of its highest stress, by a soft phonon at Γ. Beyond that the crystal would leave this path. It may fail there, or turn into a less symmetric form that carries more, which wasn't followed.", "r2SCAN": 28.9, "PBEsol": 28.3, "RPBE": 24.6, "HSE06": 29.1}, {"member": "shear on (1 1 0) along [1 -1 0]", "note": "In r²SCAN the path becomes unstable at about 4.2% strain and 4.87 GPa, which is 24% of its highest stress, by a soft phonon at q = (0, 0.5, 0.5). Beyond that the crystal would leave this path. It may fail there, or turn into a less symmetric form that carries more, which wasn't followed.", "r2SCAN": 20.7, "PBEsol": 20.7, "RPBE": 16.1, "HSE06": 20.2}], "agreement": {"margin": 0.2, "all methods": {"on_each_member's_sign": {"agree": 6, "disagree": 0}, "on_each_pair's_order": {"agree": 15, "disagree": 0}}, "PBEsol against r2SCAN": {"on_each_member's_sign": {"agree": 6, "disagree": 0}, "on_each_pair's_order": {"agree": 15, "disagree": 0}, "mean_difference": -0.9, "mean_absolute_difference_as_percent_of_the_mean_size": 2.6, "mean_absolute_difference_in_changes_between_members_as_percent_of_their_mean_size": 6.8}, "RPBE against r2SCAN": {"on_each_member's_sign": {"agree": 6, "disagree": 0}, "on_each_pair's_order": {"agree": 15, "disagree": 0}, "mean_difference": -5.95, "mean_absolute_difference_as_percent_of_the_mean_size": 17.3, "mean_absolute_difference_in_changes_between_members_as_percent_of_their_mean_size": 13.7}, "HSE06 against r2SCAN": {"on_each_member's_sign": {"agree": 6, "disagree": 0}, "on_each_pair's_order": {"agree": 15, "disagree": 0}, "mean_difference": 0.817, "mean_absolute_difference_as_percent_of_the_mean_size": 3.6, "mean_absolute_difference_in_changes_between_members_as_percent_of_their_mean_size": 11.8}}}, {"quantity": "the strain at the peak, in per cent", "methods_and_checks": [{"for": ["tension along [1 0 0]", "tension along [1 1 0]", "tension along [1 1 1]"], "about": "The ideal strength is the first peak of the true stress against the engineering strain, along a path that keeps the cell's periodicity and the symmetry that the load leaves. It is an upper bound for a crystal with no defects, and real ones usually fail far below it. Each functional followed its own path in VASP 6.6.1 (a patched build), but any value of HSE06's is an estimate from a single point. On the cases calculated so far, the main method missed its check against published measurements, most of them taken from abstracts or at second hand: the limit in tension should be at least the strength of the best whiskers, nanowires and sheets, and was 2.4 times that at the median of 31 axes. But it was over 10% below in 5, mostly fcc metals along [1 1 0], whose measurements are themselves doubtful. Over all, the order was right in 84% of the pairs whose measurements differ by over 30%."}, {"for": ["shear on (0 0 1) along [1 0 0]", "shear on (0 0 1) along [1 1 0]", "shear on (1 1 0) along [1 -1 0]"], "about": "The ideal strength is the first peak of the true stress against the engineering strain, along a path that keeps the cell's periodicity and the symmetry that the load leaves. It is an upper bound for a crystal with no defects, and real ones usually fail far below it. Each functional followed its own path in VASP 6.6.1 (a patched build), but any value of HSE06's is an estimate from a single point. On the cases calculated so far, the main method missed its check against published measurements, most of them taken from abstracts or at second hand: a crystal's lowest limit in shear differed from the stress at an indenter's first pop-in by 38% (1.9 GPa) at the median of 22 crystals, and was the higher in 12, and the order was right in 83% of the pairs whose measurements differ by over 30%."}], "members": [{"member": "tension along [1 0 0]", "note": "In r²SCAN the path becomes unstable at about 3.0% strain and 7.25 GPa, which is 33% of its highest stress, by a soft phonon at Γ. Beyond that the crystal would leave this path. It may fail there, or turn into a less symmetric form that carries more, which wasn't followed.", "r2SCAN": 22.5, "PBEsol": 22.5, "RPBE": 20.0}, {"member": "tension along [1 1 0]", "note": "In r²SCAN the path becomes unstable at about 5.4% strain and 12.2 GPa, which is 24% of its highest stress, by a soft phonon at Γ. Beyond that the crystal would leave this path. It may fail there, or turn into a less symmetric form that carries more, which wasn't followed.", "r2SCAN": 42.5, "PBEsol": 40.0, "RPBE": 40.0}, {"member": "tension along [1 1 1]", "note": "In r²SCAN the path becomes unstable at about 6.9% strain and 14.3 GPa, which is 26% of its highest stress, by a soft phonon at Γ. Beyond that the crystal would leave this path. It may fail there, or turn into a less symmetric form that carries more, which wasn't followed.", "r2SCAN": 52.5, "PBEsol": 50.0, "RPBE": 50.0}, {"member": "shear on (0 0 1) along [1 0 0]", "note": "In r²SCAN the path becomes unstable at about 13.9% strain and 13.1 GPa, which is 46% of its highest stress, by a soft phonon at Γ. Beyond that the crystal would leave this path. It may fail there, or turn into a less symmetric form that carries more, which wasn't followed.", "r2SCAN": 35.0, "PBEsol": 35.0, "RPBE": 31.5}, {"member": "shear on (0 0 1) along [1 1 0]", "note": "In r²SCAN the path becomes unstable at about 13.8% strain and 12.8 GPa, which is 44% of its highest stress, by a soft phonon at Γ. Beyond that the crystal would leave this path. It may fail there, or turn into a less symmetric form that carries more, which wasn't followed.", "r2SCAN": 36.5, "PBEsol": 38.5, "RPBE": 35.0}, {"member": "shear on (1 1 0) along [1 -1 0]", "note": "In r²SCAN the path becomes unstable at about 4.2% strain and 4.87 GPa, which is 24% of its highest stress, by a soft phonon at q = (0, 0.5, 0.5). Beyond that the crystal would leave this path. It may fail there, or turn into a less symmetric form that carries more, which wasn't followed.", "r2SCAN": 31.5, "PBEsol": 31.5, "RPBE": 31.5}], "agreement": {"margin": 2.0, "all methods": {"on_each_member's_sign": {"agree": 6, "disagree": 0}, "on_each_pair's_order": {"agree": 12, "disagree": 0, "too_close_to_tell": 3}}, "PBEsol against r2SCAN": {"on_each_member's_sign": {"agree": 6, "disagree": 0}, "on_each_pair's_order": {"agree": 13, "disagree": 0, "too_close_to_tell": 2}, "mean_difference": -0.5, "mean_absolute_difference_as_percent_of_the_mean_size": 3.2, "mean_absolute_difference_in_changes_between_members_as_percent_of_their_mean_size": 16.3}, "RPBE against r2SCAN": {"on_each_member's_sign": {"agree": 6, "disagree": 0}, "on_each_pair's_order": {"agree": 13, "disagree": 0, "too_close_to_tell": 2}, "mean_difference": -2.08, "mean_absolute_difference_as_percent_of_the_mean_size": 5.7, "mean_absolute_difference_in_changes_between_members_as_percent_of_their_mean_size": 11.1}}}]}